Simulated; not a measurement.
{"series": "Ordered monolayers: R = octyl; Si(100)-(2×1), with one H on each dimer atom; 3.38 molecules per nm²", "what_changes": "the head", "about": "These values are gathered from the members' own records, and the series may have further members that aren't given here. A pair of members is compared in the methods that have both. The methods disagree on it if two put it in opposite orders, each by more than any stated margin, and it's otherwise too close to tell if one is within that margin. Signs are counted likewise. A percentage is null where the mean size is within the margin. Agreement between methods doesn't show that they're right.", "quantities": [{"quantity": "the energy of the equation, per molecule, in eV", "methods_and_checks": ["Plane-wave PAW DFT in VASP 6.6.1, at 0 K with no vibrations. rev-vdW-DF2 relaxed the structures, and r²SCAN+rVV10, optB88-vdW and BEEF-vdW are single points on those. These calculations missed our marks against measured monolayers, as their changes of work function are off by 69 to 87%, mostly too negative, and their energies are unchecked. A second, harder search of 55 random layers found a packing over 0.1 eV lower for 3 of them, by up to 0.3 eV (16%). It moved their changes of work function, which depend strongly on the packing, by about 0.14 eV (12%) on average, and by up to 1.6 eV."], "members": [{"member": "Si–H* + R–CH=CH₂ → Si–CH₂CH₂R*", "rev-vdW-DF2": -2.04, "r²SCAN+rVV10": -2.13, "optB88-vdW": -2.32, "BEEF-vdW": -1.58}, {"member": "Si–H* + R–C≡CH → Si–CH=CHR*", "rev-vdW-DF2": -2.62, "r²SCAN+rVV10": -2.7, "optB88-vdW": -2.87, "BEEF-vdW": -2.37}], "agreement": {"margin": 0.1, "all methods": {"on_each_member's_sign": {"agree": 2, "disagree": 0}, "on_each_pair's_order": {"agree": 1, "disagree": 0}}, "r²SCAN+rVV10 against rev-vdW-DF2": {"on_each_member's_sign": {"agree": 2, "disagree": 0}, "on_each_pair's_order": {"agree": 1, "disagree": 0}, "mean_difference": -0.085, "mean_absolute_difference_as_percent_of_the_mean_size": 3.6, "mean_absolute_difference_in_changes_between_members_as_percent_of_their_mean_size": 1.7}, "optB88-vdW against rev-vdW-DF2": {"on_each_member's_sign": {"agree": 2, "disagree": 0}, "on_each_pair's_order": {"agree": 1, "disagree": 0}, "mean_difference": -0.265, "mean_absolute_difference_as_percent_of_the_mean_size": 11.4, "mean_absolute_difference_in_changes_between_members_as_percent_of_their_mean_size": 5.2}, "BEEF-vdW against rev-vdW-DF2": {"on_each_member's_sign": {"agree": 2, "disagree": 0}, "on_each_pair's_order": {"agree": 1, "disagree": 0}, "mean_difference": 0.355, "mean_absolute_difference_as_percent_of_the_mean_size": 15.2, "mean_absolute_difference_in_changes_between_members_as_percent_of_their_mean_size": 36.2}}}, {"quantity": "the change of work function, in eV", "methods_and_checks": ["Plane-wave PAW DFT in VASP 6.6.1, at 0 K with no vibrations. rev-vdW-DF2 relaxed the structures, and r²SCAN+rVV10, optB88-vdW and BEEF-vdW are single points on those. These calculations missed our marks against measured monolayers, as their changes of work function are off by 69 to 87%, mostly too negative, and their energies are unchecked. A second, harder search of 55 random layers found a packing over 0.1 eV lower for 3 of them, by up to 0.3 eV (16%). It moved their changes of work function, which depend strongly on the packing, by about 0.14 eV (12%) on average, and by up to 1.6 eV."], "members": [{"member": "Si–H* + R–CH=CH₂ → Si–CH₂CH₂R*", "rev-vdW-DF2": -0.71, "r²SCAN+rVV10": -0.7, "optB88-vdW": -0.71, "BEEF-vdW": -0.71}, {"member": "Si–H* + R–C≡CH → Si–CH=CHR*", "rev-vdW-DF2": -0.91, "r²SCAN+rVV10": -0.93, "optB88-vdW": -0.9, "BEEF-vdW": -0.91}], "agreement": {"margin": 0.3, "all methods": {"on_each_member's_sign": {"agree": 2, "disagree": 0}, "on_each_pair's_order": {"agree": 0, "disagree": 0, "too_close_to_tell": 1}}, "r²SCAN+rVV10 against rev-vdW-DF2": {"on_each_member's_sign": {"agree": 2, "disagree": 0}, "on_each_pair's_order": {"agree": 0, "disagree": 0, "too_close_to_tell": 1}, "mean_difference": -0.005, "mean_absolute_difference_as_percent_of_the_mean_size": 1.9, "mean_absolute_difference_in_changes_between_members_as_percent_of_their_mean_size": null}, "optB88-vdW against rev-vdW-DF2": {"on_each_member's_sign": {"agree": 2, "disagree": 0}, "on_each_pair's_order": {"agree": 0, "disagree": 0, "too_close_to_tell": 1}, "mean_difference": 0.005, "mean_absolute_difference_as_percent_of_the_mean_size": 0.6, "mean_absolute_difference_in_changes_between_members_as_percent_of_their_mean_size": null}, "BEEF-vdW against rev-vdW-DF2": {"on_each_member's_sign": {"agree": 2, "disagree": 0}, "on_each_pair's_order": {"agree": 0, "disagree": 0, "too_close_to_tell": 1}, "mean_difference": 0.0, "mean_absolute_difference_as_percent_of_the_mean_size": 0.0, "mean_absolute_difference_in_changes_between_members_as_percent_of_their_mean_size": null}}}]}